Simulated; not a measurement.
{"material": "Fm-3m TiN(100) on Pnnm FeAs₂(101)", "family": "metals on semiconductors and insulators", "design": {"substrate": "FeAs2", "film": "TiN", "fit": 1}, "method": "One abrupt interface between two stoichiometric slabs in vacuum, at 0 K, with the film strained to the substrate. Indices are on the axes of each space group's standard setting. Each crystal was relaxed beforehand in r²SCAN+rVV10 in VASP. The learned potential PET-MAD ranked its faces and endings, and with D3 chose the arrangement, and but for magnetic metals and some other magnets set the film's thinning and inner displacements and each slab's far face, which DFT holds as they are. r²SCAN+rVV10 in our DFT code (PAW, 480 eV, dipole correction) relaxed up to 6 Å on each side of the interface, and the same atoms of each slab alone, for up to three pairs of endings. The values are those of the pair with the highest work of separation less the cost of its two cuts, which is the potential's less what the bare slabs gain in DFT. Band edges are those of the unstrained bulk crystals in HSE06, plus any spin–orbit shift from r²SCAN in VASP, lined up by the atoms' potentials in each slab's middle, and followed to the interface along any field there.", "check_against_measurements": {"summary": "The barriers were compared with published measurements on 249 pairs, whatever face was measured and with a pair's two barriers related by its measured gap, and were 0.45 eV off for electrons and 0.53 for holes (root mean square), with the largest misses on wide gaps. Their differences between two substrates under one metal beat predicting none, though for electrons only narrowly without the gaps of over 5 eV, but those between two metals on one substrate didn't: they were 0.44 eV off against 0.38, though 70% of those measured at 0.2 eV or more had the right sign. The works were compared with those of 62 pairs, mostly from liquid drops on ceramics or glass and then raised by 28% (the median by which the solid metals' calculated surface energies exceed their liquids' measured surface tensions), and were 0.76 J/m² too high on average, most of all on nitrides, SiC and diamond, and their differences were worse than predicting none (1.04 against 0.54 J/m²). The dipole is unchecked. Where two metals' barriers were calculated to differ by 0.65 eV or more, the measured difference was typically a third of that, so a ranking of metals is the calculation's, and may not hold in real contacts. The 25 electron barriers that were calculated at 0.6 eV or less, with 1.5 eV or more for holes, were 0.5 eV too low on average. About a fifth of the library was added after this comparison: most of its magnets, ordered alloys and semimetals, every crystal of over 24 atoms, and those with Pr, Nd or a noble gas. Eleven electron barriers with those metals, seven of them Cr's, were then 0.77 eV off, or 0.43 without Cr on BN, which was 2.2 eV too low. Three more were stopped unfinished.", "properties": {"electron barrier": {"bar": "missed, with an error in a change of substrate of 0.63 eV, against a bar of 0.40 and 1.31 for predicting no change", "least_change_taken_as_resolved": "0.65 eV"}, "hole barrier": {"bar": "missed, with an error in a change of substrate of 0.80 eV, against a bar of 0.40 and 1.71 for predicting no change", "least_change_taken_as_resolved": "0.8 eV"}}, "failed": {"a barrier's change between two metals on one substrate": "an error of 0.44 eV, against a bar of 0.40 and 0.38 for predicting no change", "work of separation": "an error in a change of 1.04 J/m², against a bar of 0.45 and 0.54 for predicting no change"}}, "known_limit": "Against measurements of liquid metals on crystals with a gap, this method's works of separation did worse than predicting no change. They are those of ideal, clean faces, and can be many times the measured ones, above all on diamond, SiC and nitrides.", "warnings": ["FeAs₂ is taken to have no magnetic order, and so has no spin here, whether or not r²SCAN would give it a moment.", "Nothing tests how far the two crystals would react in time, or whether this interface could be grown. Other faces, endings or oxygen contents can give very different values."], "caution": "Some of these results are doubtful; see the notes after them.", "substrate": {"formula": "FeAs2", "space_group": "Pnnm", "lattice_lengths_A": [5.241, 5.952, 2.864], "face": "(101)", "cells_in_the_ending": 1, "outer_planes_before_relaxing": "As₂, Fe₂ at 0.4 Å, As₂ at 0.9 Å, As₂ at 2.5 Å", "on_the_relaxed_bare_face": "each element's outermost atom lies at a depth of 0.0 Å for As and 0.5 Å for Fe", "hse06_gap_eV": 1.32, "r2scan_rvv10_gap_without_spin_orbit_coupling_eV": 0.52, "spin_orbit_coupling_included": true, "bare_ionisation_energy_eV": 5.4, "bare_electron_affinity_eV": 4.07}, "film": {"formula": "TiN", "space_group": "Fm-3m", "lattice_lengths_A": [4.233, 4.233, 4.233], "face": "(100)", "cells_in_the_ending": 1, "outer_planes_before_relaxing": "TiN, TiN at 2.1 Å", "on_the_relaxed_bare_face": "each element's outermost atom lies at a depth of 0.0 Å for N and 0.2 Å for Ti", "note": "The lattice lengths are the unstrained crystal's, and the bare levels the strained film's.", "bare_work_function_eV": 2.79}, "fit": "4 cells of TiN(100) on 1 of FeAs₂(101), with [01-1] along [010], in 35.5 Å² and 102 atoms; the film is strained by −0.2% and −0.6% in the plane and +0.4% along its normal", "values": {"electron_barrier_eV": 0.47, "hole_barrier_eV": 0.85, "work_of_separation_J_per_m2": 1.66, "shortest_distance_across_A": 1.95, "interface_dipole_eV": -1.75}, "standard_errors": {"electron_barrier_eV": 0.05, "hole_barrier_eV": 0.05, "interface_dipole_eV": 0.05}, "definitions": {"electron_barrier_eV": "The substrate's conduction edge less the Fermi level.", "hole_barrier_eV": "The Fermi level less the substrate's valence edge.", "work_of_separation_J_per_m2": "The energy to part the interface into two relaxed slabs, with the film still strained.", "shortest_distance_across_A": "The shortest distance between an atom of the substrate and one of the film.", "interface_dipole_eV": "How far joining raises the film's levels against the substrate's, from where a common vacuum level puts them.", "standard_errors": "Rough allowances for tied endings, a field in a slab, charge in r²SCAN's bands or a semimetal's gap on the k-mesh. They aren't statistical, and leave out the method's own error."}, "search": ["the learned potential PET-MAD, with D3's dispersion, relaxed 32 placings, and has a work of separation of 1.80 J/m² for this one", "FeAs₂ ends, before relaxing and in one cell of its face, in As₂, Fe₂ at 0.4 Å, As₂ at 0.9 Å, As₂ at 2.5 Å", "TiN ends, before relaxing and in one cell of its face, in TiN, TiN at 2.1 Å"], "other_endings": [], "bonding": "shortest distance across 1.95 Å (N–Fe, the film's atom first); contacts within 1.17 times their covalent radii and 0.7 Å of both atoms' shortest: N–Fe 5.6 per nm² at 1.95 Å, Ti–As 11.3 per nm² at 2.62–2.83 Å", "structure": {"cell_A": [[5.952, 0.0, 0.0], [0.0, 5.972, 0.0], [0.0, 0.0, 48.0]], "symbols": "As As Fe Fe As As As As Fe Fe As As As As Fe Fe As As As As Fe Fe As As As As Fe Fe As As As As Fe Fe As As As As Fe Fe As As As As Fe Fe As As As As Fe Fe As As Ti N Ti N Ti N Ti N Ti N Ti N Ti N Ti N Ti N Ti N Ti N Ti N Ti N Ti N Ti N Ti N Ti N Ti N Ti N Ti N Ti N Ti N Ti N Ti N", "substrate_atoms": 54, "positions_from_the_learned_potential_A": [[2.11, 4.21, 7.27], [0.87, 1.22, 7.28], [0.06, 5.09, 7.7], [2.92, 2.1, 7.7], [3.81, 5.94, 7.85], [5.12, 2.96, 7.85], [2.16, 2.83, 9.72], [0.82, 5.81, 9.72], [5.94, 3.64, 10.15], [2.99, 0.65, 10.15], [3.81, 4.5, 10.56], [5.12, 1.51, 10.56], [2.16, 1.44, 12.19], [0.82, 4.43, 12.19], [0.0, 2.27, 12.64], [2.98, 5.25, 12.64], [3.79, 3.09, 13.09], [5.13, 0.1, 13.09], [2.16, 0.07, 14.71], [0.82, 3.06, 14.71], [0.0, 0.89, 15.15], [2.98, 3.88, 15.15], [3.79, 1.71, 15.6], [5.13, 4.7, 15.6], [2.16, 4.67, 17.22], [0.82, 1.68, 17.22], [0.0, 5.49, 17.67], [2.98, 2.51, 17.67], [3.79, 0.34, 18.12], [5.13, 3.33, 18.12], [2.16, 3.3, 19.73], [0.82, 0.31, 19.73], [0.0, 4.12, 20.18], [2.98, 1.13, 20.18], [3.79, 4.94, 20.63], [5.13, 1.95, 20.63], [2.16, 1.92, 22.24], [0.82, 4.91, 22.24], [0.0, 2.75, 22.69], [2.98, 5.73, 22.69], [3.79, 3.57, 23.14], [5.13, 0.58, 23.14], [2.13, 0.52, 24.74], [0.84, 3.5, 24.74], [0.03, 1.36, 25.22], [2.94, 4.35, 25.21], [3.79, 2.14, 25.6], [5.14, 5.12, 25.6], [2.13, 5.14, 27.38], [0.85, 2.15, 27.38], [0.0, 0.09, 28.11], [2.97, 3.08, 28.11], [3.79, 0.92, 27.74], [5.14, 3.91, 27.74], [5.95, 3.13, 40.54], [4.46, 4.62, 40.73], [4.46, 4.62, 38.53], [5.95, 3.13, 38.55], [5.95, 3.13, 36.45], [4.46, 4.62, 36.42], [4.46, 4.62, 34.31], [5.95, 3.13, 34.34], [0.0, 3.13, 32.23], [4.46, 4.62, 32.19], [4.44, 4.65, 30.13], [0.0, 3.12, 30.16], [2.97, 3.13, 40.54], [1.49, 4.62, 40.73], [1.48, 4.62, 38.53], [2.97, 3.13, 38.55], [2.97, 3.13, 36.45], [1.49, 4.62, 36.42], [1.48, 4.62, 34.3], [2.97, 3.13, 34.32], [2.96, 3.13, 32.22], [1.48, 4.62, 32.17], [1.48, 4.61, 30.06], [2.96, 3.13, 30.07], [5.95, 0.14, 40.54], [4.46, 1.64, 40.73], [4.46, 1.64, 38.53], [5.95, 0.14, 38.55], [5.95, 0.14, 36.45], [4.46, 1.64, 36.42], [4.46, 1.64, 34.31], [5.95, 0.14, 34.32], [0.0, 0.14, 32.22], [4.46, 1.63, 32.19], [4.48, 1.66, 30.13], [0.01, 0.15, 30.07], [2.97, 0.14, 40.54], [1.49, 1.64, 40.73], [1.48, 1.64, 38.53], [2.97, 0.14, 38.55], [2.97, 0.14, 36.45], [1.49, 1.64, 36.42], [1.48, 1.64, 34.3], [2.97, 0.14, 34.34], [2.97, 0.14, 32.23], [1.49, 1.63, 32.17], [1.49, 1.63, 30.06], [2.96, 0.13, 30.16]], "relaxed_positions_A": [[2.11, 4.21, 7.27], [0.87, 1.22, 7.28], [0.06, 5.09, 7.7], [2.92, 2.1, 7.7], [3.81, 5.94, 7.85], [5.12, 2.96, 7.85], [2.16, 2.83, 9.72], [0.82, 5.81, 9.72], [5.94, 3.64, 10.15], [2.99, 0.65, 10.15], [3.81, 4.5, 10.56], [5.12, 1.51, 10.56], [2.16, 1.44, 12.19], [0.82, 4.43, 12.19], [0.0, 2.27, 12.64], [2.98, 5.25, 12.64], [3.79, 3.09, 13.09], [5.13, 0.1, 13.09], [2.16, 0.07, 14.71], [0.82, 3.06, 14.71], [0.0, 0.89, 15.15], [2.98, 3.88, 15.15], [3.79, 1.71, 15.6], [5.13, 4.7, 15.6], [2.16, 4.67, 17.22], [0.82, 1.68, 17.22], [0.0, 5.49, 17.67], [2.98, 2.51, 17.67], [3.79, 0.34, 18.12], [5.13, 3.33, 18.12], [2.16, 3.3, 19.73], [0.82, 0.31, 19.73], [0.0, 4.12, 20.18], [2.98, 1.13, 20.18], [3.79, 4.94, 20.63], [5.13, 1.95, 20.63], [2.16, 1.92, 22.24], [0.82, 4.91, 22.24], [0.0, 2.75, 22.69], [2.98, 5.73, 22.69], [3.79, 3.57, 23.14], [5.13, 0.58, 23.14], [2.14, 0.5, 24.74], [0.84, 3.48, 24.74], [0.06, 1.37, 25.2], [2.92, 4.36, 25.2], [3.8, 2.11, 25.65], [5.12, 5.1, 25.65], [2.14, 5.01, 27.44], [0.83, 2.03, 27.44], [0.01, 0.01, 28.26], [2.97, 2.99, 28.26], [3.77, 0.87, 27.79], [5.15, 3.85, 27.79], [5.95, 3.03, 40.67], [4.47, 4.53, 40.85], [4.46, 4.53, 38.66], [5.95, 3.04, 38.68], [5.95, 3.04, 36.58], [4.46, 4.53, 36.55], [4.46, 4.53, 34.42], [5.95, 3.03, 34.47], [-0.0, 3.03, 32.35], [4.47, 4.52, 32.29], [4.46, 4.52, 30.22], [0.01, 3.01, 30.29], [2.98, 3.03, 40.67], [1.49, 4.53, 40.85], [1.49, 4.53, 38.66], [2.98, 3.04, 38.68], [2.97, 3.04, 36.58], [1.49, 4.53, 36.55], [1.49, 4.53, 34.43], [2.97, 3.03, 34.45], [2.96, 3.03, 32.35], [1.49, 4.53, 32.27], [1.5, 4.53, 30.15], [2.96, 3.03, 30.21], [5.95, 0.05, 40.67], [4.47, 1.54, 40.85], [4.46, 1.54, 38.66], [5.95, 0.05, 38.68], [5.95, 0.05, 36.58], [4.46, 1.54, 36.55], [4.46, 1.54, 34.42], [5.95, 0.05, 34.45], [0.01, 0.05, 32.35], [4.46, 1.54, 32.29], [4.46, 1.53, 30.23], [0.01, 0.05, 30.21], [2.98, 0.05, 40.67], [1.49, 1.54, 40.85], [1.49, 1.54, 38.66], [2.98, 0.05, 38.68], [2.97, 0.05, 36.58], [1.49, 1.54, 36.55], [1.49, 1.54, 34.43], [2.97, 0.05, 34.47], [2.98, 0.05, 32.35], [1.49, 1.54, 32.27], [1.47, 1.55, 30.15], [2.97, 0.03, 30.29]], "largest_force_eV_per_A": 0.024}, "notes_on_the_results": {"warnings": ["The slab of FeAs₂ carries a field, by which its levels are put 0.34 eV lower at the interface than in its middle. The values are less sure for that.", "Alone, the slab of FeAs₂ has states deep in its gap, as a face that isn't fully reconstructed does. Its bare levels, the dipole and the work may therefore be far from a real surface's, and so may the line-up where the crystals hardly bond."]}, "run_times": ["structure search with the learned potential PET-MAD and D3 (102 atoms): 143 s on 16 vCPUs (AMD EPYC).", "r²SCAN+rVV10 potentials and edges of a bulk crystal in our DFT code (6 atoms): 11 s on 16 vCPUs (AMD EPYC).", "HSE06 band edges of a bulk crystal in our DFT code (6 atoms): 8 s on 16 vCPUs (AMD EPYC).", "r²SCAN+rVV10 relaxation of a slab in our DFT code, 3 runs (48 to 102 atoms): 65 to 526 s each on 16 vCPUs (AMD EPYC).", "r²SCAN+rVV10 single point of a slab in our DFT code, 3 runs (48 to 102 atoms): 31 to 273 s each on 16 vCPUs (AMD EPYC, Intel Xeon)."]}